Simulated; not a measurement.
{"series": "Core-level shifts of the host's atoms around an interstitial guest in zinc-blende GaP", "what_changes": "the guest and the charge, and with them at times the shape or the kind of site", "about": "These values are gathered from the members' own records, and the series may have further members that aren't given here. A pair of members is compared in the methods that have both. The methods disagree on it if two put it in opposite orders, each by more than any stated margin, and it's otherwise too close to tell if one is within that margin. Signs are counted likewise. A percentage is null where the mean size is within the margin. Agreement between methods doesn't show that they're right.", "quantities": [{"quantity": "the P 2p shift of any P that is bonded to H, or else of the defect's own P, or else of the one whose bonds it changes most, or if our count of bonds finds none, of the one within 5.5 Å that has the largest initial-state shift, against its own site in the perfect crystal (or, if it's on none, the mean of the sites), in eV", "methods_and_checks": ["Each is a ΔSCF shift in VASP, with a whole core hole, on r²SCAN's structure in a cell of 216 sites, and is positive for a higher binding energy. A small v is a vacancy. This method missed its lab check: r²SCAN's shifts of hosts' atoms were a mean 56% off those measured for the same bonds at surfaces, at interfaces and in films, mostly too large at charged defects and too small at neutral ones, and its shifts of guests were 89% off. That of Si–H in silicon had the wrong sign, and no metal's line was checked. In our tests on a few gas molecules, the frozen core of this PAW file for P made P 2p shifts about 8% larger than all-electron ΔSCF's in PySCF. With one k-point, atoms that should be alike beside a deep defect in silicon can differ in their places and shifts, and the most shifted of them is the one given. This host has shown the same error."], "members": [{"member": "H_i(+1)", "note": "The P is on or near a site of its own, 1.4 Å from the nearest part of the defect, and has 1 H at 1.42 Å and 3 Ga at 2.37 Å.", "r²SCAN": 1.04, "HSE06": 1.08, "PBEsol": 0.91}, {"member": "H_i(-1)", "note": "The P is on or near a site of its own, 4.4 Å from the nearest part of the defect, and has 4 Ga at 2.35 to 2.68 Å.", "r²SCAN": -0.69, "HSE06": -0.7, "PBEsol": -0.64}], "agreement": {"margin": 0.1, "all methods": {"on_each_member's_sign": {"agree": 2, "disagree": 0}, "on_each_pair's_order": {"agree": 1, "disagree": 0}}, "HSE06 against r²SCAN": {"on_each_member's_sign": {"agree": 2, "disagree": 0}, "on_each_pair's_order": {"agree": 1, "disagree": 0}, "mean_difference": 0.015, "mean_absolute_difference_as_percent_of_the_mean_size": 2.9, "mean_absolute_difference_in_changes_between_members_as_percent_of_their_mean_size": 2.9}, "PBEsol against r²SCAN": {"on_each_member's_sign": {"agree": 2, "disagree": 0}, "on_each_pair's_order": {"agree": 1, "disagree": 0}, "mean_difference": -0.04, "mean_absolute_difference_as_percent_of_the_mean_size": 10.4, "mean_absolute_difference_in_changes_between_members_as_percent_of_their_mean_size": 10.4}}}, {"quantity": "the Ga 2p shift of the defect's own Ga, or else of the one whose bonds it changes most, or if our count of bonds finds none, of the one within 5.5 Å that has the largest initial-state shift, against its own site in the perfect crystal (or, if it's on none, the mean of the sites), in eV", "methods_and_checks": ["Each is a ΔSCF shift in VASP, with a whole core hole, on r²SCAN's structure in a cell of 216 sites, and is positive for a higher binding energy. A small v is a vacancy. This method missed its lab check: r²SCAN's shifts of hosts' atoms were a mean 56% off those measured for the same bonds at surfaces, at interfaces and in films, mostly too large at charged defects and too small at neutral ones, and its shifts of guests were 89% off. That of Si–H in silicon had the wrong sign, and no metal's line was checked. With one k-point, atoms that should be alike beside a deep defect in silicon can differ in their places and shifts, and the most shifted of them is the one given. This host has shown the same error."], "members": [{"member": "H_i(+1)", "note": "The Ga is on or near a site of its own, 1.9 Å from the nearest part of the defect, and has 1 H at 1.89 Å and 3 P at 2.30 Å.", "r²SCAN": 0.95, "HSE06": 1.0, "PBEsol": 0.86}, {"member": "H_i(-1)", "note": "The Ga is on or near a site of its own, 1.7 Å from the nearest part of the defect, and has 1 H at 1.73 Å and 4 P at 2.35 to 2.68 Å.", "r²SCAN": -0.8, "HSE06": -0.79, "PBEsol": -0.74}], "agreement": {"margin": 0.1, "all methods": {"on_each_member's_sign": {"agree": 2, "disagree": 0}, "on_each_pair's_order": {"agree": 1, "disagree": 0}}, "HSE06 against r²SCAN": {"on_each_member's_sign": {"agree": 2, "disagree": 0}, "on_each_pair's_order": {"agree": 1, "disagree": 0}, "mean_difference": 0.03, "mean_absolute_difference_as_percent_of_the_mean_size": 3.4, "mean_absolute_difference_in_changes_between_members_as_percent_of_their_mean_size": 2.3}, "PBEsol against r²SCAN": {"on_each_member's_sign": {"agree": 2, "disagree": 0}, "on_each_pair's_order": {"agree": 1, "disagree": 0}, "mean_difference": -0.015, "mean_absolute_difference_as_percent_of_the_mean_size": 8.6, "mean_absolute_difference_in_changes_between_members_as_percent_of_their_mean_size": 8.6}}}]}